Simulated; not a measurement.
{"material": "amorphous Al₆₂Mg₁₇La₁₅Si₆ oxide", "family": "silicate, aluminate and oxynitride glasses", "design": {"Al": 62, "Mg": 17, "Sr": 0, "La": 15, "Y": 0, "Sc": 0, "Ta": 0, "Ti": 0, "nitrogen": 0}, "nominal_atomic_percent": {"Al": 25.36, "Mg": 6.95, "La": 6.13, "Si": 2.45, "O": 59.1}, "method": "One small cell of this glass, which a learned potential quenched from the melt. r²SCAN in the DFT code relaxed the atoms without spin, in a cell whose volume the potential had set, and HSE06 was run on the result. A gap lies between a cell's highest filled and lowest empty levels at Γ, so tail and defect states count. The formation energy is from the elements' crystals and O₂ and N₂ molecules, with no correction. The quench is many orders of magnitude faster than any real melt's, and the glass has no hydrogen or pores, so a deposited film may be denser or lighter. This composition may crystallise or unmix when it is really melted.", "check_against_measurements": "None of these values has been checked against measurements.", "atoms_in_the_cell": {"Al": 21, "La": 5, "Mg": 5, "O": 48, "Si": 2}, "shows_crystalline_order": false, "formation_energy_ev_per_atom": -3.172, "r2scan_gap_ev": 4.172, "hse06_gap_ev": 5.206, "relaxation": {"converged": true, "steps": 9, "energy_change_ev": -0.112, "largest_force_left_ev_per_angstrom": 0.031}, "structure_from_the_learned_potential": {"cubic_cell_side_angstrom": 10.113, "positions_angstrom": {"Al": [[2.284, 0.323, 7.752], [7.507, 7.778, 5.717], [5.355, 2.409, 0.357], [6.603, 3.745, 8.027], [6.018, 2.521, 3.633], [6.444, 6.617, 3.609], [7.11, 4.821, 0.837], [3.162, 7.579, 4.334], [6.71, 6.819, 8.623], [2.346, 10.032, 3.118], [6.675, 0.213, 1.238], [9.258, 5.405, 2.603], [4.406, 5.115, 2.729], [5.005, 1.301, 6.334], [6.912, 9.865, 8.573], [5.342, 9.6, 3.735], [1.958, 6.687, 1.677], [9.605, 6.239, 10.002], [1.128, 5.052, 5.156], [9.262, 9.344, 9.411], [2.127, 2.014, 5.298]], "La": [[4.336, 5.033, 6.213], [9.292, 8.684, 2.921], [0.254, 3.338, 7.877], [1.634, 7.022, 7.758], [9.375, 2.162, 2.971]], "Mg": [[9.72, 10.049, 6.345], [3.931, 8.773, 0.471], [2.827, 2.954, 2.253], [8.302, 4.49, 5.553], [2.855, 4.843, 9.901]], "O": [[5.581, 1.06, 4.639], [2.682, 1.624, 3.686], [2.807, 7.035, 0.204], [8.591, 0.203, 8.057], [5.962, 0.881, 9.737], [0.105, 0.023, 0.522], [1.172, 9.269, 7.167], [7.638, 9.215, 0.045], [2.973, 5.08, 7.972], [2.755, 5.122, 2.099], [1.699, 1.375, 9.047], [5.417, 8.018, 9.072], [7.803, 6.095, 9.874], [8.944, 8.63, 5.236], [6.412, 8.33, 4.336], [5.353, 9.362, 1.965], [6.027, 5.404, 7.888], [3.834, 3.214, 0.539], [0.633, 0.151, 3.503], [0.027, 5.234, 6.492], [4.102, 7.664, 6.632], [8.179, 3.57, 7.358], [7.567, 3.136, 4.195], [8.565, 4.192, 1.573], [7.964, 0.374, 2.459], [0.639, 5.073, 9.415], [3.656, 9.276, 4.198], [7.084, 6.062, 5.237], [2.262, 3.754, 5.458], [3.414, 9.376, 8.607], [5.461, 2.833, 7.03], [10.105, 4.62, 3.88], [2.098, 7.942, 2.888], [0.53, 1.715, 6.009], [1.115, 2.346, 1.346], [3.223, 1.2, 6.502], [2.158, 6.47, 5.237], [5.939, 5.534, 1.979], [2.619, 0.133, 1.285], [6.486, 3.609, 9.812], [5.998, 1.953, 1.943], [4.549, 6.494, 3.869], [0.176, 6.451, 1.571], [7.291, 7.975, 7.445], [9.899, 7.738, 9.182], [8.073, 6.634, 2.895], [4.673, 3.687, 3.68], [5.578, 9.957, 7.256]], "Si": [[1.417, 0.984, 0.512], [4.622, 8.659, 7.763]]}}, "structure_relaxed_by_dft": {"cubic_cell_side_angstrom": 10.113, "positions_angstrom": {"Al": [[2.296, 0.335, 7.791], [7.51, 7.774, 5.738], [5.355, 2.399, 0.385], [6.615, 3.746, 8.055], [6.031, 2.536, 3.654], [6.447, 6.606, 3.639], [7.125, 4.797, 0.847], [3.151, 7.552, 4.243], [6.695, 6.815, 8.636], [2.338, 10.043, 3.101], [6.704, 0.232, 1.27], [9.272, 5.384, 2.582], [4.411, 5.096, 2.721], [4.998, 1.298, 6.351], [6.908, 9.849, 8.61], [5.342, 9.593, 3.75], [1.951, 6.652, 1.634], [9.587, 6.245, 9.975], [1.149, 5.047, 5.105], [9.278, 9.358, 9.37], [2.11, 2.024, 5.277]], "La": [[4.324, 5.052, 6.217], [9.283, 8.665, 2.882], [0.317, 3.393, 7.836], [1.557, 7.031, 7.686], [9.441, 2.151, 3.114]], "Mg": [[9.702, 10.082, 6.319], [3.925, 8.762, 0.486], [2.798, 2.956, 2.216], [8.261, 4.513, 5.598], [2.919, 4.879, 9.834]], "O": [[5.564, 1.06, 4.652], [2.657, 1.631, 3.666], [2.831, 6.995, 0.181], [8.56, 0.212, 8.037], [5.957, 0.872, 9.763], [0.156, 10.102, 0.472], [1.128, 9.34, 7.219], [7.674, 9.243, 0.073], [2.883, 5.055, 7.904], [2.747, 5.11, 2.119], [1.733, 1.427, 9.054], [5.428, 8.04, 9.116], [7.786, 6.091, 9.886], [8.958, 8.606, 5.254], [6.428, 8.335, 4.343], [5.372, 9.36, 1.98], [5.977, 5.392, 7.944], [3.858, 3.256, 0.545], [0.633, 0.09, 3.503], [0.012, 5.26, 6.408], [4.091, 7.628, 6.711], [8.199, 3.625, 7.4], [7.563, 3.15, 4.248], [8.572, 4.17, 1.574], [8.004, 0.416, 2.486], [0.635, 5.116, 9.361], [3.642, 9.256, 4.183], [7.021, 6.064, 5.292], [2.268, 3.754, 5.472], [3.408, 9.372, 8.638], [5.484, 2.82, 7.045], [0.078, 4.594, 3.799], [2.103, 7.92, 2.825], [0.451, 1.765, 5.847], [1.104, 2.319, 1.365], [3.203, 1.213, 6.504], [2.175, 6.475, 5.21], [5.946, 5.509, 1.98], [2.644, 0.151, 1.28], [6.501, 3.579, 9.831], [5.995, 1.946, 1.968], [4.56, 6.491, 3.845], [0.161, 6.456, 1.537], [7.301, 7.96, 7.472], [9.87, 7.733, 9.143], [8.091, 6.582, 2.973], [4.682, 3.693, 3.702], [5.564, 9.942, 7.276]], "Si": [[1.426, 0.989, 0.504], [4.61, 8.647, 7.81]]}}, "run_times": ["a learned potential's quench at 7 K/ps in LAMMPS, 4 melts to a run, 4 runs (399 to 401 atoms): 4,448 to 5,209 s each on 4 vCPUs (AMD EPYC).", "a learned potential's quench of 6 small cells in LAMMPS (83 atoms): 197 s on 4 vCPUs (AMD EPYC).", "r²SCAN relaxation, 6 runs (81 to 83 atoms): 19 to 44 s each on 16 vCPUs (AMD EPYC, Intel Xeon).", "r²SCAN single point, 6 runs (81 to 83 atoms): 6 to 12 s each on 16 vCPUs (AMD EPYC, Intel Xeon).", "HSE06 single point, 6 runs (81 to 83 atoms): 13 to 32 s each on 16 vCPUs (AMD EPYC, Intel Xeon)."]}